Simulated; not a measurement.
{"formula": "NiRu3P4", "space_group": "Pm", "property": "Bader charges", "method": {"name": "r²SCAN, with Bader's analysis of the density", "program": "our DFT code", "known_error": "In our tests on over 100 crystals, our DFT code's and VASP's mean charges of an element differed by 0.01 e in the median, and by about 0.3 e at most, in perchlorates, where our DFT code's match a calculation with all the electrons."}, "notes": ["Sites are numbered by element in the order of the structure's list, and are given only where an element's atoms differ by 0.05 e or more.", "A Bader charge is not an oxidation state: in a salt it's usually smaller, and in an alloy it also counts how the atoms share the space.", "Our own script averages the atoms' charges, and gives any maximum of the density on a bond between two like atoms of a non-metal or metalloid to those atoms.", "Electrons between the atoms, as in an electride, count as an atom's unless the density has a maximum there."], "values": {"mean_charges_e": {"Ni": 0.27, "Ru": 0.13, "P": -0.17}, "charges_of_unlike_sites_e": {"P1": -0.18, "P2": -0.17, "P3": -0.21, "P4": -0.11}, "mean_basin_volumes_Å3": {"Ni": 10.3, "Ru": 13.7, "P": 13.7}}, "structure": {"cell": {"a": 5.313, "b": 3.404, "c": 5.878, "beta": 90.47}, "sites": [["Ni", "1a", 0, 0, 0], ["Ru", "1a", 0.4992, 0, 0.9211], ["Ru", "1b", 0.4846, 0.5, 0.5158], ["Ru", "1b", 0.9851, 0.5, 0.4068], ["P", "1a", 0.2985, 0, 0.2887], ["P", "1a", 0.7941, 0, 0.627], ["P", "1b", 0.1796, 0.5, 0.7933], ["P", "1b", 0.673, 0.5, 0.1354]], "relaxed_in": "r²SCAN", "starting_structure": "a guess, made by putting other elements into another crystal's structure, and relaxing or resizing it with learned potentials"}, "ground_state": {"method": "r²SCAN", "program": "our DFT code", "energy_above_hull_meV_per_atom": 50, "magnetic_order": "none"}, "run_times": {"this_property": ["Our DFT code, r²SCAN single point with Bader charges (8 atoms, 840 k-points): 25 s on 16 vCPUs (AMD EPYC)."]}}